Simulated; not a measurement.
{"subject": "Diffusion of Mo's own atoms along the coincidence interface of Mo(001) with TiN(001)", "series": ["Solutes and the host's own atoms diffusing along the coincidence interface of Mo(001) with TiN(001), in which the moving element changes", "Diffusion of the host's own atoms along interfaces of Mo (bcc), in which the liner or cap changes"], "method": "Plane-wave PAW r²SCAN, at a cutoff of 510 eV, with no spin–orbit coupling, zero-point energy, tunnelling or entropy. The periodic cell has 146 sites and one defect, 8.9 Å from its images. Its size is fixed, as are the atoms at its second interface, 15.0 Å away through the Mo and 8.6 Å on the other side. The perfect crystal's cell has 128 sites, and meshes that are about as dense. A learned potential proposed the defect's forms and the hops between them, some of several atoms at once, from 4.5 Å into the Mo, where heights are negative, to 1.0 Å beyond the interface. An optimiser of ours then relaxed on r²SCAN's forces the forms that might be lowest, and the forms and saddles of the lowest routes, aiming at 0.03 eV/Å, on 5 k-points and with a Gaussian smearing of 0.25 eV. Those runs had no spin. Hops in which atoms pass from site to site in a ring round the cell were left out. Each relaxed hop was traced from end to end, in steps that move no atom by more than about 1 Å, so a short one may have no points but its ends and its top. No frequencies were calculated. Each energy is a single point on 33 k-points, with a search for lower electronic states, extrapolated from a smearing of 0.15 eV. There the program solves a few k-points and interpolates to the rest, and the search's trials take a coarser mesh. The other methods are such single points on r²SCAN's deciding structures, on 33 k-points, scaled to their own volume of Mo: PBEsol (480 eV, lengths × 0.9932) and RPBE (480 eV, lengths × 1.008). Lengths, charges and moments are r²SCAN's. A route is a chain of hops that carries the defect on without end, at least partly along the named direction, and its migration barrier is its highest point over that defect's lowest form. An activation energy adds the cost of forming that defect, with the host's atoms taken from or given to the perfect crystal.", "known_errors": "In random cases without a gap, a second search, twice as hard and on another potential, changed the easiest direction's value by 0.03 eV on average (2% of the mean value), and by over 0.1 eV in 4 of 32, and the other direction's by 0.02 eV on average (1% of the mean value), and by over 0.1 eV in 3 of 32. In tests, mostly of metals' grain boundaries, a new search in a cell of about twice the area changed the easiest direction's value by 0.15 eV on average (8% of the mean value), and by over 0.1 eV in 7 of 12, and the other direction's by 0.13 eV on average (6% of the mean value), and by over 0.1 eV in 3 of 11. One ordered boundary or interface at 0 K isn't a real one, which is more disordered and has many routes.", "lab_check": "This sort missed its lab check, of activation energies along wires' interfaces. Differences between liners or caps were off by 0.39 eV, or 128% of their measured size. Real liners and caps are often amorphous, and ours are crystals.", "clean_interface": {"method": "r²SCAN", "surface_cells_of_wire_and_partner": [8, 9], "angle_between_their_shortest_lattice_vectors_deg": 45.0, "wire_strain_percent": 0, "partner_principal_strains_percent": [-0.7, -0.7], "wire_thickness_A": 15.0, "partner_thickness_A": 8.7, "wire_atoms_in_a_full_layer": 8, "wire_atoms_added_at_the_interface": 2, "wires_outer_layers": [{"atoms": 10, "spacing_from_the_partners_first_layer_A": 2.23}], "pairs_across_the_interface": {"Mo-N": {"shortest_A": 2.03, "within_2.7_A": {"pairs_per_nm2": 11.3, "mean_A": 2.19}}, "Mo-Ti": {"shortest_A": 2.56, "within_3.77_A": {"pairs_per_nm2": 46.6, "mean_A": 3.04}}}, "work_of_separation_J_m2": 2.38, "parted_face": "The faces keep the interface's own arrangement or number of atoms, so they aren't both perfect.", "work_of_adhesion_against_a_perfect_face_J_m2": 2.26, "work_of_parting_one_layer_within_the_wire_J_m2": 4.89, "found_by": "learned potentials' searches over translations and the number of the wire's atoms, with the lowest forms relaxed in r²SCAN. The orientation and termination were chosen, and the interface was kept sharp."}, "in_the_perfect_crystal": [{"defect": "the Mo vacancy", "searched": {"PET-MAD": {"starts": 5, "forms": 1, "paths": 2}, "r²SCAN": {"forms": 1, "paths": 1}}, "forms": [{"form": "A", "emptiest_Mo_site_before_it_was_emptied": {"neighbours_A": {"Mo": [2.73, 2.73, 2.73, 2.73, 2.73, 2.73, 2.73, 2.73, 3.15, 3.15, 3.15, 3.15, 3.15, 3.15]}, "next_atom_beyond_those_A": 4.46, "Voronoi_volume_A3": 15.6}, "nearest_atom_to_that_site_now_A": 2.71, "over_the_lowest_form_eV": {"r²SCAN": 0.0}}], "formation_energy_eV": {"r²SCAN": 3.06, "PBEsol": 2.98, "RPBE": 2.76}, "main_hops": [{"hop": 1, "between_forms": ["A", "A"], "atoms_that_move_A": [["Mo", 2.7]], "Mo_at_the_top": {"neighbours_A": {"Mo": [2.65, 2.65, 2.66, 2.69, 2.69, 2.69]}, "next_atom_beyond_those_A": 3.26, "Voronoi_volume_A3": 19.3, "Bader_charge_e": 0.13}, "top_over_its_two_ends_eV": {"r²SCAN": [1.35, 1.35]}, "top_over_the_lowest_form_eV": {"r²SCAN": 1.35}}], "lowest_route_in_any_direction": {"hops_in_a_repeat": 1, "repeat_A": 2.74, "highest_hop": 1, "migration_barrier_eV": {"r²SCAN": 1.35, "PBEsol": 1.25, "RPBE": 1.19}}}, {"defect": "the Mo interstitial", "searched": {"PET-MAD": {"starts": 39, "forms": 3, "paths": 282}, "r²SCAN": {"forms": 3, "paths": 7, "further_tops_looked_at": 23}}, "forms": [{"form": "A", "Mo_atom_farthest_off_a_site": {"neighbours_A": {"Mo": [2.22, 2.28, 2.49, 2.63, 2.63, 2.77, 2.78]}, "next_atom_beyond_those_A": 3.04, "Voronoi_volume_A3": 13.9, "from_the_nearest_Mo_site_A": 1.11, "Bader_charge_e": -0.23}, "host_atoms_well_off_their_sites": 2, "over_the_lowest_form_eV": {"r²SCAN": 0.0}}, {"form": "B", "Mo_atom_farthest_off_a_site": {"neighbours_A": {"Mo": [2.22, 2.28, 2.49, 2.63, 2.63, 2.77, 2.77]}, "next_atom_beyond_those_A": 3.03, "Voronoi_volume_A3": 13.9, "from_the_nearest_Mo_site_A": 1.11, "Bader_charge_e": -0.23}, "host_atoms_well_off_their_sites": 2, "over_the_lowest_form_eV": {"r²SCAN": 0.0}}], "formation_energy_eV": {"r²SCAN": 7.97, "PBEsol": 7.82, "RPBE": 7.41}, "main_hops": [{"hop": 1, "between_forms": ["A", "B"], "atoms_that_move_A": [["Mo", 0.72]], "Mo_at_the_top": {"neighbours_A": {"Mo": [2.25, 2.25, 2.54, 2.54, 2.7, 2.7, 2.85, 2.86]}, "next_atom_beyond_those_A": 3.25, "Voronoi_volume_A3": 13.9, "Bader_charge_e": -0.25}, "top_over_its_two_ends_eV": {"r²SCAN": [0.07, 0.07]}, "top_over_the_lowest_form_eV": {"r²SCAN": 0.07}}], "lowest_route_in_any_direction": {"hops_in_a_repeat": 2, "repeat_A": 5.46, "highest_hop": 1, "migration_barrier_eV": {"r²SCAN": 0.07, "PBEsol": 0.05, "RPBE": 0.06}}}], "at_the_interface": [{"defect": "the Mo vacancy", "searched": {"PET-MAD": {"starts": 45, "forms": 27, "paths": 238}, "r²SCAN": {"forms": 6, "paths": 4, "further_tops_looked_at": 9}}, "forms": [{"form": "A", "emptiest_Mo_site_before_it_was_emptied": {"height_A": -1.83, "neighbours_A": {"Ti": [2.56], "Mo": [2.6, 2.61, 2.61, 2.61, 2.74, 2.86, 2.86, 2.86, 2.86]}, "next_atom_beyond_those_A": 3.54, "Voronoi_volume_A3": 15.3}, "nearest_atom_to_that_site_now_A": 2.5, "over_the_lowest_form_eV": {"r²SCAN": 0.0}}, {"form": "B", "emptiest_Mo_site_before_it_was_emptied": {"height_A": -0.82, "neighbours_A": {"N": [2.04]}, "next_atom_beyond_those_A": 2.52, "Voronoi_volume_A3": 15.1}, "nearest_atom_to_that_site_now_A": 1.55, "host_atoms_well_off_their_sites": 1, "over_the_lowest_form_eV": {"r²SCAN": 0.32}}, {"form": "C", "emptiest_Mo_site_before_it_was_emptied": {"height_A": -0.82, "neighbours_A": {"N": [2.03]}, "next_atom_beyond_those_A": 2.51, "Voronoi_volume_A3": 15.1}, "nearest_atom_to_that_site_now_A": 1.51, "host_atoms_well_off_their_sites": 1, "over_the_lowest_form_eV": {"r²SCAN": 0.36}}, {"form": "D", "emptiest_Mo_site_before_it_was_emptied": {"height_A": -0.82, "neighbours_A": {"N": [2.04]}, "next_atom_beyond_those_A": 2.52, "Voronoi_volume_A3": 15.1}, "nearest_atom_to_that_site_now_A": 1.76, "host_atoms_well_off_their_sites": 1, "over_the_lowest_form_eV": {"r²SCAN": 0.52}}, {"form": "E", "emptiest_Mo_site_before_it_was_emptied": {"height_A": -1.19, "neighbours_A": {"N": [2.3], "Mo": [2.6, 2.61, 2.67, 2.67, 2.86], "Ti": [2.78]}, "next_atom_beyond_those_A": 3.15, "Voronoi_volume_A3": 16.3}, "nearest_atom_to_that_site_now_A": 2.43, "over_the_lowest_form_eV": {"r²SCAN": 1.19}}, {"form": "F", "emptiest_Mo_site_before_it_was_emptied": {"height_A": -1.19, "neighbours_A": {"N": [2.32], "Mo": [2.6, 2.6, 2.67, 2.67, 2.86], "Ti": [2.77]}, "next_atom_beyond_those_A": 3.14, "Voronoi_volume_A3": 16.3}, "nearest_atom_to_that_site_now_A": 2.46, "over_the_lowest_form_eV": {"r²SCAN": 1.21}}], "formation_energy_eV": {"r²SCAN": 0.44, "PBEsol": 0.47, "RPBE": 0.38}, "main_hops": [{"hop": 1, "between_forms": ["A", "F"], "atoms_that_move_A": [["Mo", 2.57]], "Mo_at_the_top": {"height_A": -1.39, "neighbours_A": {"Mo": [2.42, 2.42, 2.94, 2.94], "N": [2.63], "Ti": [2.67]}, "next_atom_beyond_those_A": 3.14, "Voronoi_volume_A3": 18.1, "Bader_charge_e": -0.07}, "top_over_its_two_ends_eV": {"r²SCAN": [1.52, 0.31]}, "top_over_the_lowest_form_eV": {"r²SCAN": 1.52}}, {"hop": 2, "between_forms": ["B", "F"], "atoms_that_move_A": [["Mo", 2.44], ["Mo", 1.23]], "Mo_at_the_top": {"height_A": -0.96, "neighbours_A": {"N": [2.22], "Mo": [2.38]}, "next_atom_beyond_those_A": 2.67, "Voronoi_volume_A3": 18.1, "Bader_charge_e": 0.06}, "top_over_its_two_ends_eV": {"r²SCAN": [1.38, 0.49]}, "top_over_the_lowest_form_eV": {"r²SCAN": 1.7}}], "lowest_route_along_[010]": {"hops_in_a_repeat": 4, "repeat_A": {"[010]": 6.3, "[-100]": 6.3}, "highest_hop": 2, "migration_barrier_eV": {"r²SCAN": 1.7, "PBEsol": 1.71, "RPBE": 1.57}}, "lowest_route_along_[-100]": {"hops_in_a_repeat": 4, "repeat_A": {"[010]": 6.3, "[-100]": 6.3}, "highest_hop": 2, "migration_barrier_eV": {"r²SCAN": 1.7, "PBEsol": 1.71, "RPBE": 1.57}}}, {"defect": "the Mo interstitial", "searched": {"PET-MAD": {"starts": 206, "forms": 38, "paths": 611}, "r²SCAN": {"forms": 7, "paths": 4, "further_tops_looked_at": 9}}, "forms": [{"form": "A", "Mo_atom_farthest_off_a_site": {"height_A": -2.33, "neighbours_A": {"Mo": [2.48, 2.55, 2.55, 2.59, 2.73, 2.74, 2.8, 2.93]}, "next_atom_beyond_those_A": 3.16, "Voronoi_volume_A3": 15.8, "from_the_nearest_Mo_site_A": 1.59, "Bader_charge_e": -0.08}, "host_atoms_well_off_their_sites": 4, "over_the_lowest_form_eV": {"r²SCAN": 0.0}}, {"form": "B", "Mo_atom_farthest_off_a_site": {"height_A": -2.33, "neighbours_A": {"Mo": [2.48, 2.55, 2.56, 2.59, 2.72, 2.74, 2.8, 2.93]}, "next_atom_beyond_those_A": 3.16, "Voronoi_volume_A3": 15.8, "from_the_nearest_Mo_site_A": 1.58, "Bader_charge_e": -0.08}, "host_atoms_well_off_their_sites": 4, "over_the_lowest_form_eV": {"r²SCAN": 0.0}}, {"form": "C", "Mo_atom_farthest_off_a_site": {"height_A": -1.96, "neighbours_A": {"Mo": [2.37, 2.44, 2.44, 2.6, 2.6, 2.76, 2.81, 2.88, 2.88], "Ti": [3.05]}, "next_atom_beyond_those_A": 3.72, "Voronoi_volume_A3": 14.0, "from_the_nearest_Mo_site_A": 1.35, "Bader_charge_e": -0.38}, "host_atoms_well_off_their_sites": 2, "over_the_lowest_form_eV": {"r²SCAN": 0.22}}, {"form": "D", "Mo_atom_farthest_off_a_site": {"height_A": -1.97, "neighbours_A": {"Mo": [2.36, 2.44, 2.45, 2.6, 2.6, 2.76, 2.81, 2.87, 2.88], "Ti": [3.05]}, "next_atom_beyond_those_A": 3.72, "Voronoi_volume_A3": 14.0, "from_the_nearest_Mo_site_A": 1.34, "Bader_charge_e": -0.38}, "host_atoms_well_off_their_sites": 2, "over_the_lowest_form_eV": {"r²SCAN": 0.22}}, {"form": "E", "Mo_atom_farthest_off_a_site": {"height_A": -0.54, "neighbours_A": {"N": [2.16, 2.36], "Mo": [2.39, 2.56, 2.66, 2.71], "Ti": [2.4, 2.6]}, "next_atom_beyond_those_A": 2.92, "Voronoi_volume_A3": 13.3, "from_the_nearest_Mo_site_A": 1.88, "Bader_charge_e": 0.1}, "host_atoms_well_off_their_sites": 1, "over_the_lowest_form_eV": {"r²SCAN": 0.49}}, {"form": "F", "Mo_atom_farthest_off_a_site": {"height_A": -0.52, "neighbours_A": {"N": [2.21, 2.3], "Mo": [2.38, 2.59, 2.63, 2.72], "Ti": [2.39, 2.59]}, "next_atom_beyond_those_A": 2.94, "Voronoi_volume_A3": 13.1, "from_the_nearest_Mo_site_A": 2.01, "Bader_charge_e": 0.1}, "host_atoms_well_off_their_sites": 1, "over_the_lowest_form_eV": {"r²SCAN": 0.52}}], "formation_energy_eV": {"r²SCAN": 1.94, "PBEsol": 1.7, "RPBE": 1.73}, "main_hops": [{"hop": 1, "between_forms": ["F", "D"], "atoms_that_move_A": [["Mo", 1.32], ["Mo", 0.89]], "Mo_at_the_top": {"height_A": -0.61, "neighbours_A": {"N": [2.1, 2.67], "Mo": [2.4, 2.46, 2.68, 2.74, 2.87], "Ti": [2.46, 2.65]}, "next_atom_beyond_those_A": 3.22, "Voronoi_volume_A3": 13.8, "Bader_charge_e": 0.05}, "top_over_its_two_ends_eV": {"r²SCAN": [0.04, 0.34]}, "top_over_the_lowest_form_eV": {"r²SCAN": 0.56}}, {"hop": 2, "between_forms": ["B", "D"], "atoms_that_move_A": [["Mo", 1.38]], "Mo_at_the_top": {"height_A": -2.93, "neighbours_A": {"Mo": [2.4, 2.54, 2.6, 2.68, 2.75, 2.82, 2.97, 2.97, 3.05]}, "next_atom_beyond_those_A": 3.32, "Voronoi_volume_A3": 16.5, "Bader_charge_e": -0.05}, "top_over_its_two_ends_eV": {"r²SCAN": [0.71, 0.49]}, "top_over_the_lowest_form_eV": {"r²SCAN": 0.71}}], "lowest_route_along_[010]": {"hops_in_a_repeat": 4, "repeat_A": {"[010]": 6.3, "[-100]": 6.3}, "highest_hop": 2, "migration_barrier_eV": {"r²SCAN": 0.71, "PBEsol": 0.7, "RPBE": 0.69}}, "lowest_route_along_[-100]": {"hops_in_a_repeat": 4, "repeat_A": {"[010]": 6.3, "[-100]": 6.3}, "highest_hop": 2, "migration_barrier_eV": {"r²SCAN": 0.71, "PBEsol": 0.7, "RPBE": 0.69}}}], "result": {"in the perfect crystal": {"carried_in_r²SCAN_by": "the Mo vacancy", "activation_energy_eV": {"r²SCAN": 4.41, "PBEsol": 4.23, "RPBE": 3.96}}, "along [010]": {"carried_in_r²SCAN_by": "the Mo vacancy", "activation_energy_eV": {"r²SCAN": 2.13, "PBEsol": 2.17, "RPBE": 1.94}}, "along [-100]": {"carried_in_r²SCAN_by": "the Mo vacancy", "activation_energy_eV": {"r²SCAN": 2.13, "PBEsol": 2.17, "RPBE": 1.94}}, "easiest_direction_less_the_perfect_crystal_eV": {"r²SCAN": -2.28, "PBEsol": -2.05, "RPBE": -2.01}, "agreement": "The methods agree on the sign. In r²SCAN, PBEsol and RPBE the activation energy is lower along the interface. They span 0.27 eV, or 12% of the largest.", "log10_rates": {"about": "The common logarithm of (kT/h) exp(−E/kT), per second, with that activation energy as E. The prefactor is assumed, and entropies and correlation are left out, so it may be off by a few powers of ten.", "at_100_C": {"easiest direction": {"r²SCAN": -15.9, "PBEsol": -16.4, "RPBE": -13.3, "spread": 3.1}, "perfect crystal": {"r²SCAN": -46.7, "PBEsol": -44.2, "RPBE": -40.6, "spread": 6.1}}, "at_400_C": {"easiest direction": {"r²SCAN": -2.8, "PBEsol": -3.1, "RPBE": -1.4, "spread": 1.7}, "perfect crystal": {"r²SCAN": -19.9, "PBEsol": -18.5, "RPBE": -16.5, "spread": 3.4}}}}, "structures": {"of": "the Mo vacancy, at the interface, relaxed in r²SCAN", "cell_A": [[6.3013, 6.3013, 0.0], [-6.3013, 6.3013, 0.0], [-0.3913, -0.3913, 23.6406]], "interface_at_z_A": 11.82, "symbols": "Ti N Ti N Ti N Ti N Ti N Ti N Ti N Ti N Ti N Mo Mo Mo Mo Mo Mo Mo Mo Ti N Ti N Ti N Ti N Ti N Ti N Ti N Ti N Ti N Ti N Ti N Ti N Ti N Ti N Ti N Ti N Ti N Ti N Ti N Ti N Ti N Ti N Ti N Ti N Ti N Ti N Ti N Mo Mo Mo Mo Mo Mo Mo Mo Mo Mo Mo Mo Mo Mo Mo Mo Mo Mo Mo Mo Mo Mo Mo Mo Mo Mo Mo Mo Mo Mo Mo Mo Mo Mo Mo Mo Mo Mo Mo Mo Mo Mo Mo Mo Mo Mo Mo Mo Mo Mo Mo Mo Mo Mo Mo Mo Mo Mo Mo Mo Mo Mo Mo Mo Mo", "lowest_form_A": [[6.43, -4.07, 19.22], [6.33, -6.25, 19.46], [2.11, 0.07, 19.35], [2.19, -2.01, 19.34], [4.27, -2.09, 19.35], [4.25, -4.17, 19.46], [10.57, 0.07, 19.35], [10.54, -2.02, 19.36], [6.41, 4.2, 19.25], [6.34, 2.15, 19.35], [8.4, 2.21, 19.25], [8.48, 0.04, 19.36], [8.42, -2.08, 19.26], [2.19, 2.15, 19.35], [4.27, 2.18, 19.27], [4.27, 0.07, 19.15], [6.38, 0.07, 19.27], [6.35, -2.0, 19.35], [5.86, 5.15, 21.56], [5.78, -4.72, 21.58], [9.35, 1.66, 21.56], [2.71, -1.48, 21.5], [2.71, 1.81, 21.5], [9.28, -1.22, 21.51], [6.01, -1.49, 21.5], [6.02, 1.83, 21.51], [6.36, 2.16, 12.79], [6.36, 0.04, 12.77], [8.4, 0.11, 12.98], [8.46, -2.04, 13.02], [4.31, 4.21, 12.98], [4.24, 2.16, 12.76], [4.31, 0.12, 12.96], [4.26, -2.04, 13.01], [6.36, -2.1, 12.97], [6.36, -4.14, 12.88], [8.41, -4.14, 12.98], [2.16, 0.06, 13.01], [2.1, -2.1, 12.98], [8.48, 2.16, 12.78], [4.31, -4.14, 12.97], [10.56, 0.06, 13.03], [6.36, -6.19, 12.97], [6.36, 4.28, 12.78], [6.36, 0.07, 15.01], [6.36, -2.03, 15.07], [8.46, -2.04, 15.06], [2.16, 2.16, 15.06], [4.27, 2.16, 15.01], [4.26, 0.06, 15.03], [4.26, -2.04, 15.04], [4.25, -4.14, 15.08], [6.36, -4.14, 15.12], [0.06, 0.05, 15.08], [2.15, 0.06, 15.04], [2.16, -2.04, 15.06], [8.45, 2.16, 15.03], [8.46, 0.06, 15.06], [10.56, 0.06, 15.06], [10.56, -2.04, 15.06], [6.36, 4.25, 15.03], [6.36, 2.16, 14.96], [6.34, -2.02, 17.19], [6.36, -4.14, 17.19], [2.18, 2.14, 17.19], [2.15, 0.06, 17.2], [4.25, 0.05, 17.19], [4.26, -2.05, 17.2], [4.25, -4.16, 17.24], [10.56, 0.06, 17.22], [6.34, -6.25, 17.24], [6.36, 4.26, 17.17], [2.17, -2.02, 17.18], [8.46, 2.16, 17.17], [8.49, 0.06, 17.2], [8.46, -2.04, 17.18], [10.56, -2.01, 17.2], [4.26, 2.17, 17.16], [6.35, 2.15, 17.16], [6.36, 0.06, 17.16], [1.26, 0.19, 23.04], [7.54, -2.96, 23.0], [4.39, -2.94, 23.04], [4.39, 0.19, 22.96], [4.39, 3.32, 23.0], [10.68, 0.19, 23.19], [7.52, 0.2, 23.0], [7.53, 3.33, 23.01], [3.22, 2.16, 0.99], [9.5, -1.0, 1.0], [6.36, -0.98, 0.99], [6.35, 2.15, 1.0], [6.36, 5.3, 1.01], [6.37, -4.13, 1.01], [9.49, 2.17, 1.01], [3.21, -0.98, 1.0], [4.78, 3.73, 2.55], [11.08, 0.58, 2.6], [7.92, 0.58, 2.55], [7.93, 3.73, 2.56], [1.64, 0.58, 2.55], [7.93, -2.57, 2.54], [4.78, -2.56, 2.55], [4.78, 0.58, 2.53], [9.5, 2.16, 4.16], [3.21, -0.99, 4.18], [6.36, 5.3, 4.16], [6.36, -4.14, 4.14], [6.36, -0.98, 4.16], [6.36, 2.16, 4.18], [3.22, 2.16, 4.16], [9.5, -1.0, 4.18], [4.77, -2.56, 5.7], [4.78, 0.59, 5.73], [1.64, 0.57, 5.7], [7.94, -2.55, 5.7], [7.93, 0.58, 5.73], [7.93, 3.73, 5.74], [4.78, 3.73, 5.73], [11.07, 0.57, 5.72], [6.36, -0.94, 7.32], [6.35, 2.16, 7.35], [3.26, 2.16, 7.31], [9.51, -0.99, 7.37], [9.46, 2.16, 7.31], [3.21, -0.99, 7.38], [6.36, 5.26, 7.31], [6.36, -4.14, 7.21], [7.96, 0.55, 8.93], [7.96, 3.76, 8.93], [4.75, 3.76, 8.93], [11.2, 0.7, 8.76], [4.9, -2.69, 8.75], [4.75, 0.55, 8.93], [1.51, 0.7, 8.75], [7.81, -2.69, 8.75], [9.09, 2.16, 10.65], [2.29, -0.08, 10.99], [6.36, 4.9, 10.65], [6.36, -4.15, 10.56], [6.36, -0.58, 10.65], [3.61, 2.16, 10.64], [10.42, -0.08, 11.0], [4.12, -1.91, 10.99], [8.6, -1.9, 10.99]], "top_of_the_easiest_route_A": [[6.43, -4.07, 19.22], [6.33, -6.25, 19.46], [2.11, 0.07, 19.35], [2.19, -2.01, 19.34], [4.27, -2.09, 19.35], [4.25, -4.17, 19.46], [10.57, 0.07, 19.35], [10.54, -2.02, 19.36], [6.41, 4.2, 19.25], [6.34, 2.15, 19.35], [8.4, 2.21, 19.25], [8.48, 0.04, 19.36], [8.42, -2.08, 19.26], [2.19, 2.15, 19.35], [4.27, 2.18, 19.27], [4.27, 0.07, 19.15], [6.38, 0.07, 19.27], [6.35, -2.0, 19.35], [5.86, 5.15, 21.56], [5.78, -4.72, 21.58], [9.35, 1.66, 21.56], [2.71, -1.48, 21.5], [2.71, 1.81, 21.5], [9.28, -1.22, 21.51], [6.01, -1.49, 21.5], [6.02, 1.83, 21.51], [6.29, 2.22, 12.84], [6.34, 0.06, 12.8], [8.36, 0.18, 12.97], [8.46, -1.99, 12.98], [4.28, 4.35, 12.93], [4.21, 2.2, 12.83], [4.32, 0.09, 12.95], [4.22, -2.02, 12.99], [6.36, -2.06, 12.93], [6.35, -4.1, 12.9], [8.41, -4.1, 12.95], [2.13, 0.08, 13.0], [2.04, -2.1, 12.97], [8.4, 2.19, 13.0], [4.24, -4.08, 13.02], [10.52, 0.16, 12.98], [6.3, -6.15, 12.92], [6.3, 4.34, 12.81], [6.34, 0.09, 15.04], [6.34, -2.01, 15.05], [8.45, -2.01, 15.04], [2.15, 2.19, 15.05], [4.24, 2.19, 15.01], [4.24, 0.08, 15.02], [4.23, -2.02, 15.03], [4.23, -4.11, 15.1], [6.35, -4.12, 15.1], [0.03, 0.09, 15.06], [2.14, 0.08, 15.02], [2.13, -2.01, 15.06], [8.41, 2.19, 15.1], [8.44, 0.09, 15.06], [10.53, 0.1, 15.06], [10.54, -2.0, 15.04], [6.32, 4.29, 15.05], [6.32, 2.19, 15.02], [6.33, -2.01, 17.2], [6.35, -4.13, 17.18], [2.17, 2.15, 17.19], [2.13, 0.07, 17.2], [4.24, 0.06, 17.18], [4.25, -2.04, 17.2], [4.25, -4.14, 17.24], [10.55, 0.08, 17.22], [6.33, -6.23, 17.24], [6.34, 4.28, 17.17], [2.16, -2.0, 17.19], [8.45, 2.18, 17.2], [8.47, 0.07, 17.2], [8.45, -2.02, 17.17], [10.55, -2.0, 17.21], [4.25, 2.18, 17.17], [6.33, 2.16, 17.17], [6.35, 0.07, 17.18], [1.28, 0.17, 23.03], [7.56, -2.98, 23.0], [4.41, -2.95, 23.04], [4.41, 0.17, 22.96], [4.41, 3.31, 22.99], [10.7, 0.17, 23.18], [7.54, 0.17, 23.0], [7.55, 3.31, 23.01], [3.25, 2.11, 0.98], [9.53, -1.05, 0.99], [6.39, -1.02, 0.99], [6.38, 2.11, 0.98], [6.4, 5.25, 1.0], [6.4, -4.17, 1.0], [9.52, 2.12, 1.01], [3.24, -1.03, 0.99], [4.83, 3.66, 2.54], [11.13, 0.52, 2.59], [7.97, 0.52, 2.54], [7.98, 3.67, 2.56], [1.68, 0.52, 2.54], [7.98, -2.63, 2.54], [4.83, -2.62, 2.55], [4.83, 0.52, 2.53], [9.56, 2.08, 4.16], [3.27, -1.07, 4.16], [6.42, 5.22, 4.15], [6.42, -4.22, 4.13], [6.42, -1.06, 4.15], [6.42, 2.08, 4.16], [3.28, 2.08, 4.14], [9.57, -1.08, 4.14], [4.85, -2.66, 5.7], [4.85, 0.48, 5.73], [1.71, 0.48, 5.69], [8.01, -2.66, 5.68], [8.01, 0.49, 5.73], [8.02, 3.63, 5.76], [4.86, 3.63, 5.71], [11.15, 0.48, 5.7], [6.42, -1.07, 7.31], [6.46, 2.04, 7.31], [3.34, 2.04, 7.3], [9.59, -1.14, 7.28], [9.59, 2.01, 7.32], [3.29, -1.12, 7.35], [6.45, 5.14, 7.29], [6.45, -4.26, 7.22], [8.18, 0.38, 8.91], [8.16, 3.7, 9.04], [4.87, 3.62, 8.86], [11.28, 0.36, 8.79], [4.97, -2.83, 8.78], [4.8, 0.43, 8.94], [1.61, 0.6, 8.75], [7.94, -2.77, 8.76], [10.16, 0.7, 10.86], [2.31, -0.11, 11.0], [6.28, 4.99, 10.55], [6.5, -4.16, 10.61], [6.38, -0.82, 10.5], [6.67, 2.01, 10.12], [3.69, 2.17, 10.68], [4.06, -2.04, 10.93], [8.75, -1.86, 10.93]]}, "run_times": ["search for forms and paths on the learned potential PET-MAD, 2 runs (145 to 147 atoms): 2,146 to 5,012 s each on 16 vCPUs (AMD EPYC).", "r²SCAN relaxations of forms, paths and saddles in the DFT code, 60 runs (127 to 147 atoms): 148 to 8,438 s each on 8 vCPUs (AMD EPYC, AMD EPYC 9755, Intel Xeon).", "search for forms and paths on the learned potential PET-MAD, 37 runs (127 to 147 atoms): 2 to 1,125 s each on 8 vCPUs (AMD EPYC, Intel Xeon).", "r²SCAN single point, with a search for lower electronic states, in the DFT code, 16 runs (128 to 147 atoms): 387 to 2,487 s each on 16 vCPUs (AMD EPYC, Intel Xeon).", "r²SCAN single point, with a search for lower electronic states, in the DFT code, 4 runs (129 to 145 atoms): 36 to 48 s each on one H100.", "PBEsol stresses of the perfect crystal, for its lattice, in the DFT code (1 atoms): 5 s on 16 vCPUs (AMD EPYC).", "PBEsol single point, with a search for lower electronic states, in the DFT code, 6 runs (128 to 147 atoms): 217 to 638 s each on 16 vCPUs (AMD EPYC, Intel Xeon).", "RPBE stresses of the perfect crystal, for its lattice, in the DFT code (1 atoms): 4 s on 16 vCPUs (AMD EPYC).", "RPBE single point, with a search for lower electronic states, in the DFT code, 6 runs (128 to 147 atoms): 160 to 746 s each on 16 vCPUs (AMD EPYC, Intel Xeon).", "r²SCAN single point, with a search for lower electronic states, in the DFT code, 3 runs (127 to 146 atoms): 39 to 46 s each on one H200.", "PBEsol single point, with a search for lower electronic states, in the DFT code, 3 runs (127 to 146 atoms): 28 to 37 s each on one H200.", "RPBE single point, with a search for lower electronic states, in the DFT code, 3 runs (127 to 146 atoms): 24 to 33 s each on one H200.", "r²SCAN relaxations of forms, paths and saddles in the DFT code, in which at least one calculation stopped for want of memory, 2 runs: 553 to 3,922 s each on 8 vCPUs (AMD EPYC 9755).", "r²SCAN relaxations of forms, paths and saddles in the DFT code, 2 runs (129 atoms): 496 to 7,047 s each on 16 vCPUs (AMD EPYC 9755, Intel Xeon 6975P-C).", "PBEsol single point, with a search for lower electronic states, in the DFT code, 3 runs (129 atoms): 28 to 34 s each on one H100.", "RPBE single point, with a search for lower electronic states, in the DFT code, 3 runs (129 atoms): 20 to 23 s each on one H100."]}